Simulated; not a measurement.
{"reaction": "MoCp2Cl2 + Zn(C2H5)2 → Mo(C2H5)Cp2Cl + Zn(C2H5)Cl", "what": "Exchange of ligands in the gas: Cl on Mo changes places with C2H5 on the Zn of Zn(C2H5)2.", "abbreviations": {"Cp": "cyclopentadienyl, C5H5"}, "about": "One reaction of two uncharged molecules in the gas. The first is a precursor for atomic layer or chemical vapour deposition, a fragment of one or the product of its earlier exchanges, and the other a co-reactant, etchant, by-product or radical that it may meet. Such reactions run where doses overlap, and are only analogues of those on a surface. The reaction was listed by rule, so the same pair may react faster in another way, and its molecules may never have been made. Each is taken as a monomer, though some, such as BH3 and many of Al's, dimerise. Formulas show which atoms are joined, and no multiple bonds.", "method": {"program": "PySCF 2.15.1, in Gaussian basis sets with density fitting. Elements beyond Kr have scalar-relativistic core potentials, and lighter ones no relativity.", "search": "The learned potential OrbMol-v2 searched each molecule's shapes, conformers and spins. It sought the path from random guesses with the bonds half made, and by drawing the free molecules together, and followed each saddle down on both sides. Isomers of one complex are taken to interconvert freely.", "structures": "The lowest few forms of each molecule and the lowest path's saddles were relaxed in ωB97X-D3(BJ), in def2-TZVP with def2-SVP on C and H. So were that path's intermediates, and the reactants' complex and the deepest one where the potential binds them by over 34 kJ/mol, in one whole spin. That functional also gave the harmonic vibrations (by finite differences), the dipoles, the Mayer bond orders and the Hirshfeld charges, whose free atoms are spherical, spin-restricted Hartree–Fock ones.", "energies": "Single points on those structures in def2-TZVPD, with no counterpoise correction. ωB97M-V is the main method, and each molecule has the spin that is lowest in it. Open shells are unrestricted, and so is a singlet saddle, pair's complex or molecule with a partly filled d shell, where ωB97X-D3(BJ) finds that lower. Those states were tested for stability only in that functional, from which the others start. The d⁰ molecules of Cr, Ru and Os were tested too, unless a doubt says otherwise, but are taken as open shells only where all four functionals prefer that by 8 kJ/mol or more, since exact exchange favours it. Other singlet molecules are restricted and untested. r²SCAN has no exact exchange, and usually puts barriers too low. Spin–orbit coupling is left out, but for the levels of free O, OH and halogen atoms, which are from separate first-order PBE0 runs in our DFT code.", "thermal_terms": "Ideal gases at 1 bar, of rigid rotors with unscaled harmonic vibrations, each in one conformer. The entropy of modes under about 100 cm⁻¹ is damped by Grimme's formula. All the methods share these terms."}, "known_errors": ["Against measurements on small molecules, ωB97M-V missed three of our five marks. Its reaction enthalpies are off by 7 kJ/mol on average (8%) in 27 cases with no transition metal, which passed, and by 20 (24%) in 14 with one, which missed. Its 16 rates of abstraction are off threefold on average, which passed. Its 12 other rates are off twentyfold, and their changes between like cases by 106%, which missed. The worst are its only two of transition metals: Ti(NMe2)4 with NH3 is ten million times too slow, for no known reason, and Fe(CO)4 with H2, which changes spin, 20,000 times too fast. Its 20 activation energies are off by 7 kJ/mol (42%), which missed. In that order CCSD(T), which lacks that Ti case, is off by 6%, 16%, elevenfold, eightfold and 21%. Four more cases have no calculated rate. Nearly all the rates are of silanes and germanes, and none is of Mo, W, Ru, Rh or Ir, nor of an exchange between centres, a silylation, an addition to an oxo or a transfer of O.", "In 47 random cases with a rate, most of them small, a separate search from other random starts gave one over ten times higher in 1 (2%), by 300,000 times, and over ten times lower in 2.", "DFT refines only the potential's lowest saddle for a stage, unless that fails. "], "molecules": {"MoCp2Cl2": {"spin": "singlet", "reacting_bonds": ["Mo–Cl 2.44 Å, order 0.91"], "charges_e": ["Mo +0.50"], "dipole_D": 7.45, "symmetry_number": 1}, "Zn(C2H5)2": {"spin": "singlet", "reacting_bonds": ["Zn–C 1.96 Å, order 0.97"], "charges_e": ["Zn +0.48"], "dipole_D": 0.13, "symmetry_number": 2}, "Mo(C2H5)Cp2Cl": {"spin": "singlet", "reacting_bonds": ["Mo–C 2.23 Å, order 0.93"], "charges_e": ["Mo +0.49"], "dipole_D": 5.01, "symmetry_number": 1}, "Zn(C2H5)Cl": {"spin": "singlet", "reacting_bonds": ["Zn–Cl 2.11 Å, order 1.02"], "charges_e": ["Zn +0.50"], "dipole_D": 2.61, "symmetry_number": 1}}, "reaction_enthalpy_at_298_K_kJ_mol": {"ωB97M-V": -55.3, "PW6B95-D3(BJ)": -56.7, "PBE0-D3(BJ)": -56.0, "r²SCAN-D4": -55.5, "range": "1.4 kJ/mol, 3% of their mean size", "signs": "agree"}, "of_which_zero_point_kJ_mol": 5.3, "ωB97M-V_reaction_free_energy_at_1_bar_kJ_mol": {"100 °C": -42.6, "200 °C": -39.8, "300 °C": -37.0, "400 °C": -34.2}, "paths": [{"whole_spin": "singlet", "tries": 272, "path": "The lowest that one search found, which DFT didn't confirm whole, so it has no rate. A lower one may exist.", "another_search": "Those tries were in two searches, of which the other gave a path that DFT didn't confirm whole.", "stages": [{"saddle_between": "the reactants' complex and an intermediate that of the reacting bonds has only the old Zn–C and the new Zn–Cl, by descents in DFT", "imaginary_mode_cm-1": "67i", "enthalpy_over_the_free_reactants_at_298_K_kJ_mol": {"ωB97M-V": 67.3, "PW6B95-D3(BJ)": 66.2, "PBE0-D3(BJ)": 69.2, "r²SCAN-D4": 60.1, "range": "9.1 kJ/mol, 14% of their mean size", "signs": "agree"}, "of_which_zero_point_kJ_mol": -1.0, "entropy_at_298_K_J_mol_K": -203.4, "parting": ["Mo–Cl 3.69 Å, order 0.11", "Zn–C 2.00 Å, order 0.90"], "forming": ["Mo–C 4.42 Å, order 0.00", "Zn–Cl 2.42 Å, order 0.50"], "charge_on_the_first_reactants_atoms_e": 0.32, "spin_on_them": 0.01, "structure_Å": "Mo 0.00 0.00 0.00; C -1.14 -1.90 0.63; H -0.56 -2.73 1.02; C -1.66 -0.81 1.37; H -1.60 -0.70 2.45; C -2.26 0.12 0.46; H -2.74 1.07 0.72; C -2.13 -0.40 -0.84; H -2.45 0.08 -1.77; C -1.41 -1.63 -0.75; H -1.09 -2.26 -1.58; C 1.10 0.42 1.98; H 1.09 -0.34 2.76; C 2.07 0.49 0.96; H 2.90 -0.21 0.83; C 1.71 1.55 0.08; H 2.24 1.82 -0.83; C 0.50 2.15 0.55; H -0.01 3.00 0.12; C 0.14 1.45 1.74; H -0.72 1.67 2.37; Cl 1.89 -2.73 1.62; Cl 0.74 -0.10 -2.19; Zn 2.32 -2.79 -0.76; C 0.97 -4.03 -1.55; H 0.05 -4.08 -0.94; H 1.42 -5.04 -1.42; C 0.63 -3.84 -3.03; H 0.17 -2.85 -3.24; H 1.53 -3.88 -3.66; H -0.07 -4.60 -3.43; C 3.94 -1.66 -1.10; H 3.65 -0.61 -1.29; H 4.38 -1.99 -2.06; C 5.02 -1.72 -0.01; H 4.62 -1.44 0.98; H 5.89 -1.07 -0.21; H 5.40 -2.74 0.12"}, {"no_saddle_in_DFT": "The potential has one between an intermediate and the products' complex. Its run crashed, or ran out of time or memory."}], "lowest_complexes_found": [{"what": "the products' complex", "enthalpy_over_the_free_reactants_at_298_K_kJ_mol": {"ωB97M-V": -128.4, "PW6B95-D3(BJ)": -127.0, "PBE0-D3(BJ)": -124.0, "r²SCAN-D4": -121.7, "range": "6.7 kJ/mol, 5% of their mean size", "signs": "agree"}, "entropy_at_298_K_J_mol_K": -204.4, "parting": ["Mo–Cl 4.35 Å, order 0.00", "Zn–C 5.10 Å, order 0.00"], "forming": ["Mo–C 2.23 Å, order 0.96", "Zn–Cl 2.19 Å, order 0.83"], "other_bonds_between_the_two": ["Cl–Zn 2.41 Å, order 0.41"], "charge_on_the_first_reactants_atoms_e": 0.03}, {"what": "the reactants' complex", "enthalpy_over_the_free_reactants_at_298_K_kJ_mol": {"ωB97M-V": -45.9, "PW6B95-D3(BJ)": -45.3, "PBE0-D3(BJ)": -42.4, "r²SCAN-D4": -41.1, "range": "4.8 kJ/mol, 11% of their mean size", "signs": "agree"}, "entropy_at_298_K_J_mol_K": -203.2, "parting": ["Mo–Cl 2.46 Å, order 0.78", "Zn–C 1.99 Å, order 0.95"], "forming": ["Mo–C 4.42 Å, order 0.00", "Zn–Cl 2.56 Å, order 0.29"], "charge_on_the_first_reactants_atoms_e": 0.19}, {"what": "an intermediate that of the reacting bonds has only the old Zn–C and the new Zn–Cl", "enthalpy_over_the_free_reactants_at_298_K_kJ_mol": {"ωB97M-V": 64.1, "PW6B95-D3(BJ)": 65.9, "PBE0-D3(BJ)": 67.9, "r²SCAN-D4": 59.5, "range": "8.4 kJ/mol, 13% of their mean size", "signs": "agree"}, "entropy_at_298_K_J_mol_K": -187.5, "parting": ["Mo–Cl 4.10 Å, order 0.03", "Zn–C 2.01 Å, order 0.88"], "forming": ["Mo–C 4.32 Å, order 0.00", "Zn–Cl 2.39 Å, order 0.55"], "charge_on_the_first_reactants_atoms_e": 0.3, "spin_on_them": -0.01}]}], "doubts": ["Some of these results are doubtful; see the notes after them."], "notes_on_the_results": {"doubts": ["The singlet saddle mixes spins (⟨S²⟩ is 0.46 in ωB97M-V, for 0), so one determinant describes it poorly, and nothing was projected out.", "A complex mixes spins (⟨S²⟩ is 0.17 in ωB97M-V, for 0), so one determinant describes it poorly, and nothing was projected out."]}, "run_times": ["search over shapes, conformers and spins, with the learned potential OrbMol-v2, 3 runs (9 to 23 atoms): 19 to 329 s each on 4 vCPUs (AMD EPYC).", "ωB97X-D3(BJ) relaxations and vibrations, and single points in four functionals, in PySCF, 2 runs (23 to 29 atoms): 3,498 to 4,407 s each on 16 vCPUs (AMD EPYC, Intel Xeon).", "ωB97X-D3(BJ) relaxations and vibrations, and single points in four functionals, in PySCF (15 atoms): 303 s on 8 vCPUs (AMD EPYC).", "search over shapes, conformers and spins, with the learned potential OrbMol-v2 (29 atoms): 237 s on 16 vCPUs (Intel Xeon).", "ωB97X-D3(BJ) relaxations and vibrations, and single points in four functionals, in PySCF (9 atoms): 205 s on 4 vCPUs (AMD EPYC).", "search for a reaction's path, with the learned potential OrbMol-v2, 2 runs (38 atoms): 3,514 to 4,308 s each on 16 vCPUs (AMD EPYC).", "a saddle search in PySCF, with no result as it passed its time limit, 2 runs: 60,004 s each on 32 vCPUs (AMD EPYC, Intel Xeon).", "a saddle search in PySCF, with no result as it passed its time limit, 2 runs: 60,004 s each on 60 vCPUs (AMD EPYC, Intel Xeon).", "ωB97X-D3(BJ) relaxation of a complex, its vibrations, and single points in four functionals, in PySCF, 5 runs (38 atoms): 7,628 to 23,027 s each on 32 vCPUs (AMD EPYC, Intel Xeon).", "ωB97X-D3(BJ) saddle search and vibrations, and single points in four functionals, in PySCF (38 atoms): 40,614 s on 32 vCPUs (AMD EPYC)."]}